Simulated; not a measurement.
{"reaction": "Ru(C2H5)Cp(CO)2 + OH → Ru(CH3CH)Cp(CO)2 + H2O", "what": "Abstraction in the gas: OH takes H from C.", "abbreviations": {"Cp": "cyclopentadienyl, C5H5"}, "about": "One reaction of two uncharged molecules in the gas. The first is a precursor for atomic layer or chemical vapour deposition, a fragment of one or the product of its earlier exchanges, and the other a co-reactant, etchant, by-product or radical that it may meet. Such reactions run where doses overlap, and are only analogues of those on a surface. The reaction was listed by rule, so the same pair may react faster in another way, and its molecules may never have been made. Each is taken as a monomer, though some, such as BH3 and many of Al's, dimerise. Formulas show which atoms are joined, and no multiple bonds.", "method": {"program": "PySCF 2.15.1, in Gaussian basis sets with density fitting. Elements beyond Kr have scalar-relativistic core potentials, and lighter ones no relativity.", "search": "The learned potential OrbMol-v2 searched each molecule's shapes, conformers and spins. It sought the path from random guesses with the bonds half made, and by drawing the free molecules together, and followed each saddle down on both sides. Isomers of one complex are taken to interconvert freely.", "structures": "The lowest few forms of each molecule and the lowest path's saddles were relaxed in ωB97X-D3(BJ), in def2-TZVP with def2-SVP on C and H. So were that path's intermediates, and the reactants' complex and the deepest one where the potential binds them by over 34 kJ/mol, in one whole spin. That functional also gave the harmonic vibrations (by finite differences), the dipoles, the Mayer bond orders and the Hirshfeld charges, whose free atoms are spherical, spin-restricted Hartree–Fock ones.", "energies": "Single points on those structures in def2-TZVPD, with no counterpoise correction. ωB97M-V is the main method, and each molecule has the spin that is lowest in it. Open shells are unrestricted, and so is a singlet saddle, pair's complex or molecule with a partly filled d shell, where ωB97X-D3(BJ) finds that lower. Those states were tested for stability only in that functional, from which the others start. The d⁰ molecules of Cr, Ru and Os were tested too, unless a doubt says otherwise, but are taken as open shells only where all four functionals prefer that by 8 kJ/mol or more, since exact exchange favours it. Other singlet molecules are restricted and untested. r²SCAN has no exact exchange, and usually puts barriers too low. Spin–orbit coupling is left out, but for the levels of free O, OH and halogen atoms, which are from separate first-order PBE0 runs in our DFT code.", "thermal_terms": "Ideal gases at 1 bar, of rigid rotors with unscaled harmonic vibrations, each in one conformer. The entropy of modes under about 100 cm⁻¹ is damped by Grimme's formula. All the methods share these terms.", "rates": "Transition-state theory from the free reactants over each saddle, with Eckart's tunnelling. That is in series with their meeting, as hard spheres 5 Å across, and with the products' parting, by detailed balance with such a meeting (or for a single product, with its falling apart at kT/h). They're forward rates, in the limit of high pressure, with any complex in a steady state. An error of 10 kJ/mol changes one eightfold at 300 °C. The shared entropies' error can be tenfold too, and isn't in the spread."}, "known_errors": ["Against measurements on small molecules, ωB97M-V missed three of our five marks. Its reaction enthalpies are off by 7 kJ/mol on average (8%) in 27 cases with no transition metal, which passed, and by 20 (24%) in 14 with one, which missed. Its 16 rates of abstraction are off threefold on average, which passed. Its 12 other rates are off twentyfold, and their changes between like cases by 106%, which missed. The worst are its only two of transition metals: Ti(NMe2)4 with NH3 is ten million times too slow, for no known reason, and Fe(CO)4 with H2, which changes spin, 20,000 times too fast. Its 20 activation energies are off by 7 kJ/mol (42%), which missed. In that order CCSD(T), which lacks that Ti case, is off by 6%, 16%, elevenfold, eightfold and 21%. Four more cases have no calculated rate. Nearly all the rates are of silanes and germanes, and none is of Mo, W, Ru, Rh or Ir, nor of an exchange between centres, a silylation, an addition to an oxo or a transfer of O.", "In 47 random cases with a rate, most of them small, a separate search from other random starts gave one over ten times higher in 1 (2%), by 300,000 times, and over ten times lower in 2.", "DFT refines only the potential's lowest saddle for a stage, unless that fails. "], "molecules": {"Ru(C2H5)Cp(CO)2": {"spin": "singlet", "reacting_bonds": ["C–H 1.10 Å, order 0.95"], "charges_e": ["Ru +0.33", "C -0.20"], "dipole_D": 2.94, "symmetry_number": 1}, "OH": {"spin": "doublet", "dipole_D": 1.75, "symmetry_number": 1}, "Ru(CH3CH)Cp(CO)2": {"spin": "doublet", "charges_e": ["Ru +0.33"], "dipole_D": 2.87, "symmetry_number": 1}, "H2O": {"spin": "singlet", "reacting_bonds": ["O–H 0.96 Å, order 1.00"], "dipole_D": 2.05, "symmetry_number": 2}}, "reaction_enthalpy_at_298_K_kJ_mol": {"ωB97M-V": -85.6, "PW6B95-D3(BJ)": -87.1, "PBE0-D3(BJ)": -89.8, "r²SCAN-D4": -96.0, "range": "10.4 kJ/mol, 12% of their mean size", "signs": "agree"}, "of_which_zero_point_kJ_mol": -4.3, "reaction_entropy_at_298_K_J_mol_K": 19.1, "ωB97M-V_reaction_free_energy_at_1_bar_kJ_mol": {"100 °C": -92.6, "200 °C": -94.3, "300 °C": -96.1, "400 °C": -97.8}, "paths": [{"whole_spin": "doublet", "tries": 88, "path": "The lowest found. A lower one may exist.", "stages": [{"no_barrier": "On the potential the free reactants can fall together into the products' complex with no barrier. ωB97X-D3(BJ) single points at 18 places on that approach, from -2 to -104 kJ/mol over those molecules in their lowest spins, show none over 4 kJ/mol, though one between two of them wouldn't show, and that functional and basis tend to bind more than ωB97M-V does."}], "lowest_complexes_found": [{"what": "the products' complex", "enthalpy_over_the_free_reactants_at_298_K_kJ_mol": {"ωB97M-V": -111.1, "PW6B95-D3(BJ)": -112.0, "PBE0-D3(BJ)": -115.4, "r²SCAN-D4": -121.9, "range": "10.8 kJ/mol, 9% of their mean size", "signs": "agree"}, "entropy_at_298_K_J_mol_K": -112.0, "parting": ["C–H 2.07 Å, order 0.11"], "forming": ["O–H 0.98 Å, order 0.95"], "charge_on_the_first_reactants_atoms_e": 0.18, "spin_on_them": 0.96}, {"what": "the reactants' complex", "enthalpy_over_the_free_reactants_at_298_K_kJ_mol": {"ωB97M-V": -11.5, "PW6B95-D3(BJ)": -13.0, "PBE0-D3(BJ)": -12.4, "r²SCAN-D4": -17.0, "range": "5.5 kJ/mol, 41% of their mean size", "signs": "agree"}, "entropy_at_298_K_J_mol_K": -117.8, "parting": ["C–H 1.11 Å, order 0.92"], "forming": ["O–H 2.74 Å, order 0.00"], "charge_on_the_first_reactants_atoms_e": 0.03, "spin_on_them": 0.04}]}], "rates": {"no_saddle": "The methods enter only by the reaction's free energy, so their agreement says nothing of the rate's error.", "°C": [100, 200, 300, 400], "log10_rate_constant_cm3_per_molecule_and_s": {"hard spheres": [-9.3, -9.2, -9.2, -9.1]}, "ωB97M-V_log10_chance_per_collision": [0.0, 0.0, 0.0, 0.0], "ωB97M-V_limited_at_300_°C_by": "the reactants' meeting, so this is only a ceiling, and the need to line up can make the real rate far lower"}, "run_times": ["search over shapes, conformers and spins, with the learned potential OrbMol-v2, 4 runs (2 to 22 atoms): 9 to 219 s each on 4 vCPUs (AMD EPYC, Intel Xeon).", "ωB97X-D3(BJ) relaxations and vibrations, and single points in four functionals, in PySCF, 2 runs (21 to 22 atoms): 4,046 to 5,377 s each on 8 vCPUs (AMD EPYC).", "ωB97X-D3(BJ) relaxations and vibrations, and single points in four functionals, in PySCF, 2 runs (2 to 3 atoms): 7 to 18 s each on 4 vCPUs (AMD EPYC).", "search for a reaction's path, with the learned potential OrbMol-v2 (24 atoms): 787 s on 16 vCPUs (AMD EPYC).", "ωB97X-D3(BJ) single points along a path, in PySCF (24 atoms): 1,362 s on 16 vCPUs (AMD EPYC).", "ωB97X-D3(BJ) relaxation of a complex, its vibrations, and single points in four functionals, in PySCF, 2 runs (24 atoms): 4,161 to 4,584 s each on 16 vCPUs (AMD EPYC, Intel Xeon)."]}